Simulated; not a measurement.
{"reaction": "Pt(CH2CHCH2)2 + Cl2 → Pt(CH2CHCH2)2Cl2", "what": "Oxidative addition in the gas: the metal inserts into the Cl–Cl bond of Cl2.", "abbreviations": {"CH2CHCH2": "allyl"}, "about": "One reaction of two uncharged molecules in the gas. The first is a precursor for atomic layer or chemical vapour deposition, a fragment of one or the product of its earlier exchanges, and the other a co-reactant, etchant, by-product or radical that it may meet. Such reactions run where doses overlap, and are only analogues of those on a surface. The reaction was listed by rule, so the same pair may react faster in another way, and its molecules may never have been made. Each is taken as a monomer, though some, such as BH3 and many of Al's, dimerise. Formulas show which atoms are joined, and no multiple bonds.", "method": {"program": "PySCF 2.15.1, in Gaussian basis sets with density fitting. Elements beyond Kr have scalar-relativistic core potentials, and lighter ones no relativity.", "search": "The learned potential OrbMol-v2 searched each molecule's shapes, conformers and spins. It sought the path from random guesses with the bonds half made, and by drawing the free molecules together, and followed each saddle down on both sides. Isomers of one complex are taken to interconvert freely.", "structures": "The lowest few forms of each molecule and the lowest path's saddles were relaxed in ωB97X-D3(BJ), in def2-TZVP with def2-SVP on C and H. So were that path's intermediates, and the reactants' complex and the deepest one where the potential binds them by over 34 kJ/mol, in one whole spin. That functional also gave the harmonic vibrations (by finite differences), the dipoles, the Mayer bond orders and the Hirshfeld charges, whose free atoms are spherical, spin-restricted Hartree–Fock ones.", "energies": "Single points on those structures in def2-TZVPD, with no counterpoise correction. ωB97M-V is the main method, and each molecule has the spin that is lowest in it. Open shells are unrestricted, and so is a singlet saddle, pair's complex or molecule with a partly filled d shell, where ωB97X-D3(BJ) finds that lower. Those states were tested for stability only in that functional, from which the others start. The d⁰ molecules of Cr, Ru and Os were tested too, unless a doubt says otherwise, but are taken as open shells only where all four functionals prefer that by 8 kJ/mol or more, since exact exchange favours it. Other singlet molecules are restricted and untested. r²SCAN has no exact exchange, and usually puts barriers too low. Spin–orbit coupling is left out, but for the levels of free O, OH and halogen atoms, which are from separate first-order PBE0 runs in our DFT code.", "CCSD(T)": "On restricted Hartree–Fock orbitals with a frozen core, in def2-TZVPP, plus MP2's change on going to def2-QZVPP. It isn't extrapolated to a complete basis. Transition metals' outer s and p shells, and the d shells of Ga to Br and In to I, are correlated in these valence bases with no counterpoise correction, which overbinds their saddles and complexes (by up to 26 kJ/mol, or 39%, in a few tests in MP2).", "thermal_terms": "Ideal gases at 1 bar, of rigid rotors with unscaled harmonic vibrations, each in one conformer. The entropy of modes under about 100 cm⁻¹ is damped by Grimme's formula. All the methods share these terms."}, "known_errors": ["Against measurements on small molecules, ωB97M-V missed three of our five marks. Its reaction enthalpies are off by 7 kJ/mol on average (8%) in 27 cases with no transition metal, which passed, and by 20 (24%) in 14 with one, which missed. Its 16 rates of abstraction are off threefold on average, which passed. Its 12 other rates are off twentyfold, and their changes between like cases by 106%, which missed. The worst are its only two of transition metals: Ti(NMe2)4 with NH3 is ten million times too slow, for no known reason, and Fe(CO)4 with H2, which changes spin, 20,000 times too fast. Its 20 activation energies are off by 7 kJ/mol (42%), which missed. In that order CCSD(T), which lacks that Ti case, is off by 6%, 16%, elevenfold, eightfold and 21%. Four more cases have no calculated rate. Nearly all the rates are of silanes and germanes, and none is of Mo, W, Ru, Rh or Ir, nor of an exchange between centres, a silylation, an addition to an oxo or a transfer of O.", "In 47 random cases with a rate, most of them small, a separate search from other random starts gave one over ten times higher in 1 (2%), by 300,000 times, and over ten times lower in 2.", "DFT refines only the potential's lowest saddle for a stage, unless that fails. "], "molecules": {"Pt(CH2CHCH2)2": {"spin": "singlet", "charges_e": ["Pt +0.27"], "dipole_D": 0.32, "symmetry_number": 2}, "Cl2": {"spin": "singlet", "reacting_bonds": ["Cl–Cl 1.98 Å, order 1.10"], "charges_e": ["Cl -0.00"], "dipole_D": 0.0, "symmetry_number": 2}, "Pt(CH2CHCH2)2Cl2": {"spin": "singlet", "reacting_bonds": ["Pt–Cl 2.37 Å, order 0.73"], "charges_e": ["Pt +0.51"], "dipole_D": 7.96, "symmetry_number": 2}}, "the_parted_bond_in_the_product": "Cl–Cl 3.43 Å, order 0.00", "reaction_enthalpy_at_298_K_kJ_mol": {"ωB97M-V": -184.3, "PW6B95-D3(BJ)": -180.7, "PBE0-D3(BJ)": -186.7, "r²SCAN-D4": -206.1, "CCSD(T)": -195.2, "range": "25.4 kJ/mol, 13% of their mean size", "signs": "agree"}, "of_which_zero_point_kJ_mol": 10.2, "reaction_entropy_at_298_K_J_mol_K": -155.7, "ωB97M-V_reaction_free_energy_at_1_bar_kJ_mol": {"100 °C": -126.1, "200 °C": -110.5, "300 °C": -95.0, "400 °C": -79.7}, "doubts": ["A single product has to lose its energy in collisions, so at a reactor's low pressure the rate can be far lower, or the product may fall apart in another way.", "Some of these results are doubtful; see the notes after them."], "notes_on_the_results": {"doubts": ["DFT didn't confirm the potential's lowest saddle for a stage of the singlet path, so the one given is from its next, which was up to 39 kJ/mol higher."]}, "run_times": ["search over shapes, conformers and spins, with the learned potential OrbMol-v2, 3 runs (2 to 19 atoms): 12 to 155 s each on 4 vCPUs (AMD EPYC).", "ωB97X-D3(BJ) relaxations and vibrations, and single points in four functionals, in PySCF, 2 runs (17 to 19 atoms): 759 to 2,240 s each on 8 vCPUs (AMD EPYC).", "ωB97X-D3(BJ) relaxations and vibrations, and single points in four functionals, in PySCF (2 atoms): 15 s on 4 vCPUs (Intel Xeon).", "search for a reaction's path, with the learned potential OrbMol-v2, 2 runs (19 atoms): 423 to 969 s each on 16 vCPUs (AMD EPYC, Intel Xeon).", "ωB97X-D3(BJ) saddle search and vibrations, and single points in four functionals, in PySCF (19 atoms): 18,095 s on 8 vCPUs (AMD EPYC).", "CCSD(T) in a triple-zeta basis, and MP2 in that and a quadruple-zeta one, in PySCF, 3 runs (17 to 19 atoms): 139 to 8,663 s each on 32 vCPUs (AMD EPYC, Intel Xeon).", "CCSD(T) in a triple-zeta basis, and MP2 in that and a quadruple-zeta one, in PySCF (2 atoms): 20 s on 4 vCPUs (AMD EPYC)."]}